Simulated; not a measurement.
{"material": "R-3c IrF₃(10-11) on P4₂/mnm Bi₂MgO₆(100)", "family": "junctions of semiconductors and insulators", "design": {"substrate": "Bi2MgO6", "film": "IrF3", "fit": 1}, "method": "One abrupt interface between two stoichiometric slabs in vacuum, at 0 K, with the film strained to the substrate. Indices are on the axes of each space group's standard setting. Each crystal was relaxed beforehand in r²SCAN+rVV10 in VASP. The learned potential PET-MAD ranked its faces and endings, and with D3 chose the arrangement, and but for magnetic metals and some other magnets set the film's thinning and inner displacements and each slab's far face, which DFT holds as they are. r²SCAN+rVV10 in our DFT code (PAW, 480 eV, dipole correction) relaxed up to 6 Å on each side of the interface, and the same atoms of each slab alone, for up to three pairs of endings. The values are those of the pair with the highest work of separation less the cost of its two cuts, which is the potential's less what the bare slabs gain in DFT. That pair's bare film is then compared, by its shape, with a table, made once beforehand, of the substrates that this library's calculations relaxed for the same cut of its face. Here the most like of them lies clearly above the lowest in a cell that tiles this one, of those with no more paired anions. So the film is also started from that lowest slab, strained to fit, and relaxed and run in the same way as the search's. It ends 0.13 J/m² lower, so the work of separation, the film's bare levels and the dipole are that film's. The field that carries the film's band edges to the interface in the joined cell is still fitted with the search's own film. Band edges are those of the unstrained bulk crystals in HSE06, plus any spin–orbit shift, lined up by the atoms' potentials in each slab's middle, and followed to the interface along any field there. The spin–orbit shifts of Bi₂MgO₆ are HSE06's own, on that build. They're how far the whole zone's edges move, against the mean potential, when the coupling is turned on. The spin–orbit shifts of IrF₃ are from r²SCAN in VASP. A bare slab's levels follow its field only until a band edge reaches the Fermi level, but the dipole follows it all the way, as the joined cell's levels do.", "check_against_measurements": {"summary": "The valence offsets were compared with published measurements on 103 pairs, whatever face was measured, and the conduction offsets on 40, many of them derived from measured gaps. They were 0.91 and 0.93 eV off (root mean square). Half of the valence offsets were within 0.38 eV, but 19 missed by over 1 eV, and the worst by 3.9 eV. Sorted afterwards, those with a face that is said to be made neutral by a partly filled plane, or with a warning of a field, did no better than predicting no change, and those with a gap of over 6 eV were about 1.2 eV off. The work and the dipole are unchecked. About a fifth of the library was added after this comparison: most of its magnets, ordered alloys and semimetals, every crystal of over 24 atoms, and those with Pr, Nd or a noble gas.", "properties": {"valence offset": {"bar": "missed, with a mean error in a change of 0.92 eV, against a bar of 0.35 and 1.76 for predicting no change", "least_change_taken_as_resolved": "0.95 eV"}, "conduction offset": {"bar": "missed, with a mean error in a change of 0.70 eV, against a bar of 0.35 and 1.42 for predicting no change", "least_change_taken_as_resolved": "0.95 eV"}}}, "known_limit": "Our DFT code often warns that a k-mesh, which is shifted off Γ, lacks the crystal's symmetry. For 107 bulk crystals with that warning, the HSE06 gaps were within 0.1 eV of VASP's. Its effect on the slabs is untested.", "warnings": ["Nothing tests how far the two crystals would react in time, or whether this interface could be grown. Other faces, endings or oxygen contents can give very different values."], "caution": "Some of these results are doubtful; see the notes after them.", "substrate": {"formula": "Bi2MgO6", "space_group": "P4_2/mnm", "lattice_lengths_A": [4.826, 4.826, 9.764], "face": "(100)", "cells_in_the_ending": 1, "outer_planes_before_relaxing": "O, O₂ at 0.5 Å, Bi₂Mg at 1.5 Å, O₃ at 2.4 Å (the cut goes through a plane of O₃, and leaves it partly filled, with O)", "on_the_relaxed_bare_face": "each element's outermost atom lies at a depth of 0.0 Å for O, 1.3 Å for Bi and 2.1 Å for Mg", "hse06_gap_eV": 1.1, "r2scan_rvv10_gap_without_spin_orbit_coupling_eV": 0.1, "spin_orbit_coupling_included": true, "bare_ionisation_energy_eV": null, "bare_electron_affinity_eV": null}, "film": {"formula": "IrF3", "space_group": "R-3c", "lattice_lengths_A": [4.888, 4.888, 13.604], "face": "(10-11)", "cells_in_the_ending": 2, "outer_planes_before_relaxing": "IrF₂, F₂ at 1.0 Å, Ir₂F₂ at 1.9 Å, F₂ at 2.3 Å", "on_the_relaxed_bare_face": "each element's outermost atom lies at a depth of 0.0 Å for F and 1.2 Å for Ir", "note": "The lattice lengths are the unstrained crystal's, and the bare levels the strained film's.", "hse06_gap_eV": 3.23, "r2scan_rvv10_gap_without_spin_orbit_coupling_eV": 1.74, "spin_orbit_coupling_included": true, "bare_ionisation_energy_eV": 8.16, "bare_electron_affinity_eV": 4.93}, "fit": "2 cells of IrF₃(10-11) on 1 of Bi₂MgO₆(100), with [1-210] along [010], in 47.1 Å² and 162 atoms; the film is strained by +2.8% and −1.3% in the plane and −0.8% along its normal", "values": {"valence_offset_eV": 0.96, "conduction_offset_eV": 3.09, "work_of_separation_J_per_m2": 2.27, "shortest_distance_across_A": 1.76, "interface_dipole_eV": 2.05, "alignment": "staggered (type II), with the lower conduction edge in Bi₂MgO₆ and the higher valence edge in IrF₃"}, "standard_errors": {"valence_offset_eV": 0.2, "conduction_offset_eV": 0.2, "interface_dipole_eV": 0.2}, "definitions": {"valence_offset_eV": "The film's valence edge less the substrate's.", "conduction_offset_eV": "The film's conduction edge less the substrate's.", "work_of_separation_J_per_m2": "The energy to part the interface into two relaxed slabs, with the film still strained.", "shortest_distance_across_A": "The shortest distance between an atom of the substrate and one of the film.", "interface_dipole_eV": "How far joining raises the film's levels against the substrate's, from where a common vacuum level puts them.", "standard_errors": "Rough allowances for tied endings, a field in a slab, charge in r²SCAN's bands or a semimetal's gap on the k-mesh. They aren't statistical, and leave out the method's own error."}, "search": ["the learned potential PET-MAD, with D3's dispersion, relaxed 48 placings of 2 pairs of endings, and has a work of separation of 2.19 J/m² for this one, against its own bare slabs", "Bi₂MgO₆ ends, before relaxing and in one cell of its face, in O, O₂ at 0.5 Å, Bi₂Mg at 1.5 Å, O₃ at 2.4 Å (the cut goes through a plane of O₃, and leaves it partly filled, with O)", "IrF₃(10-11) is made neutral by a partly filled outer plane, and ends, before relaxing and in 2 cells of its face, in IrF₂, F₂ at 1.0 Å, Ir₂F₂ at 1.9 Å, F₂ at 2.3 Å"], "other_endings": ["with Bi₂MgO₆ ending in O₃, Bi₂Mg at 1.0 Å, O₃ at 1.9 Å, O₃ at 2.4 Å, the search's own cells rank 0.82 J/m² behind in the same DFT, and that pair was taken no further"], "bonding": "shortest distance across 1.76 Å (Ir–O, the film's atom first); contacts within 1.17 times their covalent radii and 0.7 Å of both atoms' shortest: Ir–O 6.4 per nm² at 1.76–1.81 Å", "structure": {"cell_A": [[4.826, 0.0, 0.0], [0.0, 9.764, 0.0], [0.0, 0.0, 57.6]], "symbols": "O O O Bi Bi Mg O O O O O O Bi Bi Mg O O O O O O Bi Bi Mg O O O O O O Bi Bi Mg O O O O O O Bi Bi Mg O O O O O O Bi Bi Mg O O O O O O Bi Bi Mg O O O O O O Bi Bi Mg O O O O O O Bi Bi Mg O O O O O O Bi Bi Mg O O O Ir F F F F F F Ir Ir F F F F F F Ir Ir F F F F F F Ir Ir F F F F F F Ir Ir F F F F F F Ir Ir F F F F F F Ir Ir F F F F F F Ir Ir F F F F F F Ir Ir F F F F F F Ir", "substrate_atoms": 90, "positions_from_the_learned_potential_A": [[0.42, 8.37, 6.77], [4.3, 9.17, 7.13], [2.98, 6.19, 7.33], [2.46, 1.63, 8.31], [2.43, 7.95, 8.19], [2.33, 4.99, 8.72], [1.44, 3.27, 9.1], [1.4, 6.55, 9.37], [1.54, 9.76, 9.18], [3.93, 4.83, 9.82], [3.86, 8.11, 9.78], [3.96, 1.64, 9.75], [4.79, 6.55, 10.82], [0.04, 3.24, 10.8], [0.01, 9.74, 10.71], [0.98, 1.6, 11.63], [0.89, 8.17, 11.74], [1.0, 4.88, 11.68], [3.35, 0.0, 12.21], [3.3, 6.48, 12.25], [3.34, 3.26, 12.23], [2.41, 1.63, 13.2], [2.41, 8.14, 13.2], [2.41, 4.88, 13.2], [1.49, 3.27, 14.13], [1.49, 6.49, 14.13], [1.46, 0.0, 14.15], [3.87, 4.88, 14.66], [3.9, 8.15, 14.69], [3.9, 1.61, 14.69], [0.0, 6.51, 15.61], [0.0, 3.25, 15.61], [0.0, 0.0, 15.61], [0.93, 1.61, 16.54], [0.93, 8.15, 16.54], [0.95, 4.88, 16.57], [3.37, 0.0, 17.07], [3.34, 6.49, 17.1], [3.34, 3.27, 17.1], [2.41, 1.63, 18.03], [2.41, 8.14, 18.03], [2.41, 4.88, 18.03], [1.49, 3.27, 18.95], [1.49, 6.49, 18.95], [1.46, 0.0, 18.98], [3.87, 4.88, 19.48], [3.9, 8.15, 19.51], [3.9, 1.61, 19.51], [0.0, 6.51, 20.44], [0.0, 3.25, 20.44], [0.0, 0.0, 20.44], [0.93, 1.61, 21.36], [0.93, 8.15, 21.36], [0.95, 4.88, 21.39], [3.37, 0.0, 21.9], [3.34, 6.49, 21.92], [3.34, 3.27, 21.92], [2.41, 1.63, 22.85], [2.41, 8.14, 22.85], [2.41, 4.88, 22.85], [1.49, 3.27, 23.78], [1.49, 6.49, 23.78], [1.46, 0.0, 23.81], [3.87, 4.88, 24.31], [3.9, 8.15, 24.34], [3.9, 1.61, 24.34], [0.0, 6.51, 25.26], [0.0, 3.25, 25.26], [0.0, 0.0, 25.26], [0.93, 1.6, 26.18], [0.93, 8.14, 26.21], [0.95, 4.89, 26.24], [3.43, 9.74, 26.82], [3.37, 6.48, 26.83], [3.36, 3.29, 26.77], [2.4, 1.65, 27.63], [2.41, 8.09, 27.68], [2.42, 4.89, 27.75], [1.47, 3.26, 28.58], [1.46, 6.54, 28.74], [1.43, 9.72, 28.57], [3.86, 4.96, 29.35], [3.8, 8.14, 29.35], [3.87, 1.68, 29.13], [4.8, 6.58, 30.28], [0.02, 3.22, 30.16], [4.67, 0.06, 29.79], [1.23, 1.05, 30.8], [2.79, 3.0, 31.48], [3.76, 0.38, 31.69], [4.36, 8.79, 49.6], [3.27, 7.03, 49.84], [0.9, 1.8, 50.0], [3.15, 9.46, 50.83], [1.49, 4.88, 49.4], [0.74, 7.46, 48.67], [3.37, 2.03, 48.97], [0.03, 0.98, 48.58], [2.3, 6.19, 48.32], [1.78, 0.15, 48.05], [3.85, 4.96, 48.02], [3.22, 7.58, 47.15], [0.63, 2.71, 47.35], [4.05, 0.46, 46.77], [1.48, 5.39, 46.67], [2.4, 9.17, 46.3], [4.7, 4.24, 46.34], [0.74, 8.06, 45.99], [3.09, 3.11, 46.03], [1.53, 0.93, 45.33], [3.91, 5.78, 45.29], [3.1, 8.43, 44.59], [0.69, 3.55, 44.59], [2.34, 2.44, 44.31], [4.75, 7.32, 44.31], [3.97, 1.32, 44.03], [1.56, 6.2, 44.03], [0.75, 8.86, 43.3], [3.16, 3.98, 43.3], [1.57, 1.76, 42.59], [3.98, 6.64, 42.59], [4.75, 0.65, 42.31], [2.34, 5.53, 42.31], [3.11, 9.29, 42.02], [0.7, 4.4, 42.02], [3.93, 2.19, 41.3], [1.51, 7.07, 41.3], [0.69, 9.73, 40.59], [3.1, 4.85, 40.59], [4.75, 3.73, 40.3], [2.34, 8.62, 40.3], [1.56, 2.62, 40.02], [3.97, 7.5, 40.02], [3.16, 0.39, 39.29], [0.75, 5.28, 39.29], [3.98, 3.05, 38.58], [1.57, 7.93, 38.58], [2.34, 1.94, 38.3], [4.75, 6.82, 38.3], [0.7, 0.82, 38.01], [3.11, 5.7, 38.01], [1.51, 3.49, 37.32], [3.91, 8.32, 37.28], [3.13, 1.23, 36.6], [0.68, 6.15, 36.57], [2.32, 5.02, 36.29], [4.76, 0.08, 36.29], [3.96, 3.91, 36.04], [1.55, 8.71, 35.91], [0.77, 1.63, 35.37], [3.14, 6.51, 35.23], [1.54, 4.3, 34.62], [4.0, 9.15, 34.58], [4.73, 3.17, 34.36], [2.35, 8.02, 34.17], [3.2, 1.96, 33.95], [0.83, 6.98, 33.73], [4.06, 4.59, 33.29], [1.59, 9.53, 33.13], [0.67, 2.41, 32.75], [3.1, 7.39, 32.51], [2.37, 1.39, 32.13]], "relaxed_positions_A": [[0.42, 8.37, 6.77], [4.3, 9.17, 7.13], [2.98, 6.19, 7.33], [2.46, 1.63, 8.31], [2.43, 7.95, 8.19], [2.33, 4.99, 8.72], [1.44, 3.27, 9.1], [1.4, 6.55, 9.37], [1.54, 9.76, 9.18], [3.93, 4.83, 9.82], [3.86, 8.11, 9.78], [3.96, 1.64, 9.75], [4.79, 6.55, 10.82], [0.04, 3.24, 10.8], [0.01, 9.74, 10.71], [0.98, 1.6, 11.63], [0.89, 8.17, 11.74], [1.0, 4.88, 11.68], [3.35, 0.0, 12.21], [3.3, 6.48, 12.25], [3.34, 3.26, 12.23], [2.41, 1.63, 13.2], [2.41, 8.14, 13.2], [2.41, 4.88, 13.2], [1.49, 3.27, 14.13], [1.49, 6.49, 14.13], [1.46, 0.0, 14.15], [3.87, 4.88, 14.66], [3.9, 8.15, 14.69], [3.9, 1.61, 14.69], [0.0, 6.51, 15.61], [0.0, 3.25, 15.61], [0.0, 0.0, 15.61], [0.93, 1.61, 16.54], [0.93, 8.15, 16.54], [0.95, 4.88, 16.57], [3.37, 0.0, 17.07], [3.34, 6.49, 17.1], [3.34, 3.27, 17.1], [2.41, 1.63, 18.03], [2.41, 8.14, 18.03], [2.41, 4.88, 18.03], [1.49, 3.27, 18.95], [1.49, 6.49, 18.95], [1.46, 0.0, 18.98], [3.87, 4.88, 19.48], [3.9, 8.15, 19.51], [3.9, 1.61, 19.51], [0.0, 6.51, 20.44], [0.0, 3.25, 20.44], [0.0, 0.0, 20.44], [0.93, 1.61, 21.36], [0.93, 8.15, 21.36], [0.95, 4.88, 21.39], [3.37, 0.0, 21.9], [3.34, 6.49, 21.92], [3.34, 3.27, 21.92], [2.41, 1.63, 22.85], [2.41, 8.14, 22.85], [2.41, 4.88, 22.85], [1.49, 3.27, 23.78], [1.49, 6.49, 23.78], [1.46, 0.0, 23.81], [3.87, 4.88, 24.31], [3.9, 8.15, 24.34], [3.9, 1.61, 24.34], [0.0, 6.51, 25.26], [0.0, 3.25, 25.26], [0.0, 0.0, 25.26], [0.94, 1.6, 26.17], [0.94, 8.13, 26.2], [0.96, 4.9, 26.23], [3.42, 9.75, 26.82], [3.38, 6.48, 26.81], [3.37, 3.29, 26.76], [2.4, 1.65, 27.65], [2.41, 8.1, 27.68], [2.43, 4.89, 27.75], [1.46, 3.27, 28.56], [1.48, 6.53, 28.74], [1.43, 9.71, 28.58], [3.88, 4.97, 29.37], [3.82, 8.14, 29.33], [3.87, 1.69, 29.13], [4.82, 6.58, 30.29], [0.04, 3.21, 30.17], [4.67, 0.06, 29.8], [1.24, 1.1, 30.75], [2.85, 3.0, 31.5], [3.72, 0.31, 31.69], [4.33, 8.79, 49.54], [3.24, 7.03, 49.78], [0.88, 1.8, 49.94], [3.12, 9.46, 50.78], [1.46, 4.87, 49.34], [0.71, 7.45, 48.61], [3.34, 2.02, 48.91], [-0.0, 0.97, 48.53], [2.27, 6.18, 48.26], [1.75, 0.14, 47.99], [3.82, 4.95, 47.96], [3.19, 7.57, 47.1], [0.61, 2.71, 47.29], [4.02, 0.45, 46.71], [1.45, 5.39, 46.61], [2.37, 9.16, 46.24], [4.68, 4.24, 46.28], [0.71, 8.06, 45.93], [3.06, 3.1, 45.97], [1.5, 0.93, 45.28], [3.88, 5.77, 45.23], [3.08, 8.43, 44.54], [0.66, 3.55, 44.54], [2.31, 2.44, 44.25], [4.72, 7.32, 44.25], [3.94, 1.32, 43.97], [1.53, 6.2, 43.97], [0.72, 8.86, 43.24], [3.13, 3.98, 43.24], [1.54, 1.75, 42.53], [3.95, 6.63, 42.53], [4.72, 0.64, 42.25], [2.31, 5.52, 42.25], [3.08, 9.28, 41.96], [0.67, 4.4, 41.96], [3.9, 2.18, 41.24], [1.49, 7.06, 41.24], [0.66, 9.72, 40.53], [3.08, 4.84, 40.53], [4.72, 3.73, 40.24], [2.31, 8.61, 40.24], [1.53, 2.61, 39.96], [3.94, 7.49, 39.96], [3.13, 0.39, 39.24], [0.72, 5.27, 39.24], [3.95, 3.04, 38.52], [1.54, 7.93, 38.52], [2.31, 1.93, 38.24], [4.72, 6.82, 38.24], [0.67, 0.81, 37.95], [3.08, 5.69, 37.95], [1.48, 3.49, 37.26], [3.87, 8.32, 37.23], [3.11, 1.23, 36.54], [0.65, 6.14, 36.51], [2.29, 5.03, 36.24], [4.73, 0.08, 36.24], [3.94, 3.93, 35.99], [1.52, 8.7, 35.87], [0.75, 1.63, 35.31], [3.12, 6.53, 35.2], [1.54, 4.27, 34.56], [3.93, 9.18, 34.53], [4.71, 3.18, 34.32], [2.3, 8.02, 34.13], [3.17, 1.98, 33.94], [0.78, 6.97, 33.72], [4.08, 4.67, 33.29], [1.48, 9.5, 33.09], [0.66, 2.36, 32.74], [3.06, 7.38, 32.46], [2.39, 1.37, 32.13]], "largest_force_eV_per_A": 0.042}, "notes_on_the_results": {"warnings": ["The slab of Bi₂MgO₆ carries a field, by which its levels are put 0.13 eV lower at the interface than in its middle. The values are less sure for that.", "Alone, the slab of Bi₂MgO₆ has states deep in its gap, as a face that isn't fully reconstructed does. Its bare levels, the dipole and the work may therefore be far from a real surface's, and so may the line-up where the crystals hardly bond.", "Alone, the slab of IrF₃ has states deep in its gap, as a face that isn't fully reconstructed does. Its bare levels, the dipole and the work may therefore be far from a real surface's, and so may the line-up where the crystals hardly bond.", "In r²SCAN's narrower gaps the two crystals' bands overlap, so charge that passes between them may make the offsets too small.", "The joined cell has rearranged, moving an atom of O in Bi₂MgO₆ by 3.0 Å, and another search could end elsewhere.", "The crystals have begun to react or mix, and the values include that. These atoms have lost at least half of their shortest bonds to their own crystal, and are bonded to the other: 1 O of Bi₂MgO₆ (from Bi to Ir).", "Alone, the slab of Bi₂MgO₆ has rearranged, moving an atom of O by 3.3 Å. Its bare levels are that slab's, and the work is measured against it.", "Alone, the slab of IrF₃ has rearranged, moving an atom of F by 1.9 Å. Its bare levels are that slab's, and the work is measured against it.", "The joined cell is the search's own, and wasn't started again from the lower bare film, so it may not be the lowest. A lower one would have a higher work, and could have another line-up and dipole.", "The comparison with measurements had each search's own bare slabs and joined cell, so it doesn't test a work that is found this way.", "The comparison with measurements had no search of the whole zone, and took every spin–orbit shift from r²SCAN, so it doesn't test how the edges of Bi₂MgO₆ are found here."], "why_null": "Values of bare_ionisation_energy_eV and bare_electron_affinity_eV that aren't known to be sound are left out."}, "run_times": ["structure search with the learned potential PET-MAD and D3 (162 atoms): 594 s on 16 vCPUs (AMD EPYC).", "r²SCAN+rVV10 potentials and edges of a bulk crystal in our DFT code, 2 runs (8 to 18 atoms): 5 to 6 s each on 16 vCPUs (AMD EPYC).", "HSE06 band edges of a bulk crystal in our DFT code, 2 runs (8 to 18 atoms): 9 to 12 s each on 16 vCPUs (AMD EPYC).", "r²SCAN+rVV10 relaxation of a slab in our DFT code, 6 runs (72 to 162 atoms): 85 to 2,286 s each on 16 vCPUs (AMD EPYC, Intel Xeon).", "r²SCAN+rVV10 single point of a slab in our DFT code, 5 runs (72 to 162 atoms): 42 to 369 s each on 16 vCPUs (AMD EPYC, Intel Xeon).", "r²SCAN+rVV10 relaxation of the film that starts from the table's slab in our DFT code (72 atoms): 434 s on 16 vCPUs (Intel Xeon).", "r²SCAN+rVV10 single point of the film that starts from the table's slab in our DFT code (72 atoms): 60 s on 16 vCPUs (Intel Xeon).", "HSE06 band edges of Bi₂MgO₆, at listed points and over the zone, in our DFT code (18 atoms): 12 s on 16 vCPUs (AMD EPYC).", "HSE06 band edges of Bi₂MgO₆ over the zone, without and with spin–orbit coupling, each started from r²SCAN, in our DFT code (18 atoms): 126 s on 16 vCPUs (Intel Xeon).", "HSE06 band edges of IrF₃, at listed points and over the zone, in our DFT code (8 atoms): 14 s on 16 vCPUs (Intel Xeon)."]}